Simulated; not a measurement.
{"material": "P2/c InNbO₄(110) on Fm-3m CsF(110)", "family": "junctions of semiconductors and insulators", "design": {"substrate": "CsF", "film": "InNbO4", "fit": 1}, "method": "One abrupt interface between two stoichiometric slabs in vacuum, at 0 K, with the film strained to the substrate. Indices are on the axes of each space group's standard setting. Each crystal was relaxed beforehand in r²SCAN+rVV10 in VASP. The learned potential PET-MAD ranked its faces and endings, and with D3 chose the arrangement, and but for magnetic metals and some other magnets set the film's thinning and inner displacements and each slab's far face, which DFT holds as they are. r²SCAN+rVV10 in our DFT code (PAW, 480 eV, dipole correction) relaxed up to 6 Å on each side of the interface, and the same atoms of each slab alone, for up to three pairs of endings. The values are those of the pair with the highest work of separation less the cost of its two cuts, which is the potential's less what the bare slabs gain in DFT. Band edges are those of the unstrained bulk crystals in HSE06, plus any spin–orbit shift from r²SCAN in VASP, lined up by the atoms' potentials in each slab's middle, and followed to the interface along any field there.", "check_against_measurements": {"summary": "The valence offsets were compared with published measurements on 103 pairs, whatever face was measured, and the conduction offsets on 40, many of them derived from measured gaps. They were 0.91 and 0.93 eV off (root mean square). Half of the valence offsets were within 0.38 eV, but 19 missed by over 1 eV, and the worst by 3.9 eV. Sorted afterwards, those with a face that is said to be made neutral by a partly filled plane, or with a warning of a field, did no better than predicting no change, and those with a gap of over 6 eV were about 1.2 eV off. The work and the dipole are unchecked. About a fifth of the library was added after this comparison: most of its magnets, ordered alloys and semimetals, every crystal of over 24 atoms, and those with Pr, Nd or a noble gas.", "properties": {"valence offset": {"bar": "missed, with a mean error in a change of 0.92 eV, against a bar of 0.35 and 1.76 for predicting no change", "least_change_taken_as_resolved": "0.95 eV"}, "conduction offset": {"bar": "missed, with a mean error in a change of 0.70 eV, against a bar of 0.35 and 1.42 for predicting no change", "least_change_taken_as_resolved": "0.95 eV"}}}, "known_limit": "Our DFT code often warns that a k-mesh, which is shifted off Γ, lacks the crystal's symmetry. For 107 bulk crystals with that warning, the HSE06 gaps were within 0.1 eV of VASP's. Its effect on the slabs is untested.", "warnings": ["Nothing tests how far the two crystals would react in time, or whether this interface could be grown. Other faces, endings or oxygen contents can give very different values."], "caution": "Some of these results are doubtful; see the notes after them.", "substrate": {"formula": "CsF", "space_group": "Fm-3m", "lattice_lengths_A": [5.951, 5.951, 5.951], "face": "(110)", "cells_in_the_ending": 1, "outer_planes_before_relaxing": "CsF, CsF at 2.1 Å", "on_the_relaxed_bare_face": "each element's outermost atom lies at a depth of 0.0 Å for Cs and 0.2 Å for F", "hse06_gap_eV": 7.35, "r2scan_rvv10_gap_without_spin_orbit_coupling_eV": 6.09, "spin_orbit_coupling_included": true, "bare_ionisation_energy_eV": 6.72, "bare_electron_affinity_eV": -0.63}, "film": {"formula": "InNbO4", "space_group": "P2/c", "lattice_lengths_A": [4.849, 5.783, 5.146], "face": "(110)", "cells_in_the_ending": 1, "outer_planes_before_relaxing": "InNbO₂, O₂ at 0.8 Å, O₂ at 2.0 Å, InNbO₂ at 2.7 Å", "on_the_relaxed_bare_face": "each element's outermost atom lies at a depth of 0.0 Å for O, 0.7 Å for In and 0.8 Å for Nb", "note": "The lattice lengths are the unstrained crystal's, and the bare levels the strained film's.", "hse06_gap_eV": 4.87, "r2scan_rvv10_gap_without_spin_orbit_coupling_eV": 3.82, "spin_orbit_coupling_included": true, "bare_ionisation_energy_eV": 8.25, "bare_electron_affinity_eV": 3.38}, "fit": "2 cells of InNbO₄(110) on 3 of CsF(110), with [1-10] along [1-1-2], in 75.1 Å² and 174 atoms; the film is strained by +0.2% and −3.5% in the plane and +2.1% along its normal", "values": {"valence_offset_eV": 0.79, "conduction_offset_eV": -1.69, "work_of_separation_J_per_m2": 0.69, "shortest_distance_across_A": 2.07, "interface_dipole_eV": 2.32, "alignment": "straddling (type I), with the lower conduction edge in InNbO₄ and the higher valence edge in InNbO₄"}, "standard_errors": {}, "definitions": {"valence_offset_eV": "The film's valence edge less the substrate's.", "conduction_offset_eV": "The film's conduction edge less the substrate's.", "work_of_separation_J_per_m2": "The energy to part the interface into two relaxed slabs, with the film still strained.", "shortest_distance_across_A": "The shortest distance between an atom of the substrate and one of the film.", "interface_dipole_eV": "How far joining raises the film's levels against the substrate's, from where a common vacuum level puts them."}, "search": ["the learned potential PET-MAD, with D3's dispersion, relaxed 32 placings, and has a work of separation of 0.68 J/m² for this one", "CsF ends, before relaxing and in one cell of its face, in CsF, CsF at 2.1 Å", "InNbO₄ ends, before relaxing and in one cell of its face, in InNbO₂, O₂ at 0.8 Å, O₂ at 2.0 Å, InNbO₂ at 2.7 Å"], "other_endings": [], "bonding": "shortest distance across 2.07 Å (In–F, the film's atom first); contacts within 1.17 times their covalent radii and 0.7 Å of both atoms' shortest: In–F 1.3 per nm² at 2.07 Å, Nb–F 1.3 per nm² at 2.07 Å, O–Cs 9.3 per nm² at 3.00–3.39 Å, In–Cs 1.3 per nm² at 3.41 Å, Nb–Cs 2.7 per nm² at 3.64–3.66 Å", "structure": {"cell_A": [[4.208, 5.951, 0.0], [-8.416, 5.951, 0.0], [0.0, 0.0, 51.2]], "symbols": "Cs F Cs F Cs F Cs F Cs F Cs F Cs F Cs F Cs F Cs F Cs F Cs F Cs F Cs F Cs F Cs F Cs F Cs F Cs F Cs F Cs F Cs F Cs F Cs F Cs F Cs F Cs F O O Nb In O O O O In Nb O O O O Nb In O O O O In Nb O O O O Nb In O O O O In Nb O O O O Nb In O O O O In Nb O O O O Nb In O O O O In Nb O O O O Nb In O O O O In Nb O O O O Nb In O O O O In Nb O O O O Nb In O O O O In Nb O O O O Nb In O O O O In Nb O O O O Nb In O O O O In Nb O O", "substrate_atoms": 54, "positions_from_the_learned_potential_A": [[-4.21, 5.95, 6.74], [-4.2, 2.97, 6.94], [-2.09, 8.93, 8.86], [-2.11, 5.96, 8.71], [-4.22, 5.95, 10.95], [-4.2, 8.93, 11.01], [-2.1, 8.93, 13.09], [-2.1, 5.95, 13.09], [-4.21, 5.95, 15.19], [-4.21, 8.93, 15.19], [-2.1, 8.93, 17.3], [-6.31, 5.95, 17.3], [-4.28, 5.93, 19.49], [-4.32, 8.91, 19.49], [-2.35, 9.03, 21.69], [-2.15, 5.95, 21.48], [-3.84, 5.35, 23.89], [-4.38, 9.4, 24.13], [-0.0, 0.0, 6.74], [-4.2, 8.92, 6.94], [-6.3, 8.93, 8.86], [-6.32, 5.96, 8.71], [4.19, 5.95, 10.95], [0.0, 2.97, 11.01], [2.1, 2.98, 13.09], [-6.31, 5.95, 13.09], [0.0, 0.0, 15.19], [0.0, 2.98, 15.19], [2.1, 2.98, 17.3], [2.1, 5.95, 17.3], [-8.38, 5.93, 19.41], [0.18, 2.98, 19.49], [-6.23, 8.87, 21.75], [-6.36, 6.03, 21.64], [-0.13, 0.37, 23.79], [-1.13, 3.14, 24.23], [-0.0, 5.95, 6.74], [0.01, 2.97, 6.94], [-2.09, 2.98, 8.86], [2.1, 5.96, 8.71], [-0.01, 5.95, 10.95], [-4.2, 2.97, 11.01], [-2.1, 2.98, 13.09], [2.1, 5.95, 13.09], [0.0, 5.95, 15.19], [0.0, 8.93, 15.19], [-2.1, 2.98, 17.3], [-2.1, 5.95, 17.3], [-0.01, 5.98, 19.41], [-0.03, 8.92, 19.36], [-2.05, 2.93, 21.35], [2.2, 5.84, 21.5], [0.0, 6.01, 23.35], [-0.02, 8.72, 22.97], [-4.12, 4.97, 44.4], [-1.4, 7.81, 44.46], [-4.65, 3.29, 43.68], [-2.8, 6.43, 43.76], [-7.22, 5.62, 43.29], [-3.95, 8.03, 43.15], [-1.31, 9.52, 42.05], [-2.18, 5.56, 41.95], [-6.55, 5.32, 41.34], [-4.51, 8.31, 41.44], [-4.15, 10.15, 41.13], [-4.76, 6.28, 41.11], [-2.94, 7.7, 40.3], [-3.5, 3.8, 40.23], [-3.22, 5.65, 39.96], [-1.09, 8.55, 39.98], [-5.57, 8.47, 39.5], [-6.2, 4.45, 39.33], [-3.92, 5.97, 38.27], [-0.38, 7.92, 38.1], [-4.82, 7.82, 37.62], [-2.71, 10.75, 37.64], [-6.6, 6.64, 37.37], [-2.97, 8.71, 37.33], [-5.39, 4.17, 36.48], [-1.77, 6.23, 36.44], [-1.45, 8.08, 36.17], [-3.55, 5.05, 36.19], [-3.78, 10.9, 35.71], [-4.44, 6.91, 35.55], [-2.14, 8.39, 34.47], [-2.81, 4.4, 34.31], [-3.04, 10.25, 33.83], [-5.14, 7.23, 33.85], [-4.82, 9.07, 33.58], [-5.4, 5.19, 33.54], [-3.61, 6.59, 32.69], [0.01, 8.66, 32.65], [-3.87, 4.55, 32.38], [-1.77, 7.48, 32.4], [-6.21, 7.38, 31.92], [-2.66, 9.34, 31.75], [-4.57, 4.86, 30.68], [-1.04, 6.82, 30.54], [-5.48, 6.7, 30.07], [-3.33, 9.67, 30.04], [-7.32, 5.57, 29.79], [-3.65, 7.63, 29.73], [-1.83, 9.05, 28.92], [-2.42, 5.19, 28.86], [-2.17, 7.03, 28.52], [-4.16, 3.94, 28.6], [-4.38, 9.73, 28.04], [-5.16, 5.74, 28.1], [-2.77, 7.38, 26.83], [-3.43, 3.76, 26.61], [-3.93, 8.96, 26.1], [-6.21, 6.03, 26.57], [-5.33, 7.33, 25.6], [-2.31, 10.38, 25.68], [0.09, 2.0, 44.4], [2.8, 4.84, 44.46], [-0.44, 0.31, 43.68], [1.4, 3.46, 43.76], [-3.01, 2.65, 43.29], [0.25, 5.06, 43.15], [2.9, 6.54, 42.05], [-6.39, 8.54, 41.95], [-2.35, 2.34, 41.34], [-0.3, 5.34, 41.44], [0.05, 7.17, 41.13], [-0.55, 3.31, 41.11], [1.27, 4.72, 40.3], [-7.71, 6.77, 40.23], [0.98, 2.68, 39.96], [3.12, 5.58, 39.98], [-1.36, 5.49, 39.5], [-1.99, 1.47, 39.33], [0.29, 2.99, 38.27], [-4.58, 10.9, 38.1], [-0.61, 4.85, 37.62], [1.5, 7.78, 37.64], [-2.39, 3.67, 37.37], [1.23, 5.74, 37.33], [-1.18, 1.19, 36.48], [-5.97, 9.21, 36.44], [2.76, 5.1, 36.17], [0.66, 2.08, 36.19], [0.43, 7.93, 35.71], [-0.23, 3.93, 35.55], [2.06, 5.42, 34.47], [-7.01, 7.38, 34.31], [1.17, 7.27, 33.83], [-0.93, 4.25, 33.85], [-0.61, 6.1, 33.58], [-1.2, 2.21, 33.54], [0.6, 3.62, 32.69], [-4.19, 11.64, 32.65], [0.33, 1.58, 32.38], [2.44, 4.51, 32.4], [-2.0, 4.4, 31.92], [1.54, 6.36, 31.75], [-0.39, 1.95, 30.69], [-5.23, 9.84, 30.49], [-1.28, 3.82, 30.02], [0.8, 6.7, 30.08], [-3.02, 2.59, 29.81], [0.58, 4.65, 29.67], [2.26, 6.08, 28.76], [-6.62, 8.06, 28.84], [2.16, 3.94, 28.59], [-0.12, 1.08, 28.71], [-0.26, 7.0, 28.17], [-0.99, 2.88, 27.92], [1.7, 4.17, 26.82], [-7.93, 6.59, 26.79], [0.75, 6.03, 26.67], [-1.73, 3.24, 26.23], [-0.91, 4.97, 25.99], [1.94, 7.34, 25.72]], "relaxed_positions_A": [[-4.21, 5.95, 6.74], [-4.2, 2.97, 6.94], [-2.09, 8.93, 8.86], [-2.11, 5.96, 8.71], [-4.22, 5.95, 10.95], [-4.2, 8.93, 11.01], [-2.1, 8.93, 13.09], [-2.1, 5.95, 13.09], [-4.21, 5.95, 15.19], [-4.21, 8.93, 15.19], [-2.1, 8.93, 17.3], [-6.31, 5.95, 17.3], [-4.26, 5.94, 19.46], [-4.31, 8.92, 19.47], [-2.35, 9.04, 21.68], [-2.14, 5.95, 21.46], [-3.84, 5.36, 23.83], [-4.4, 9.43, 24.1], [-0.0, 0.0, 6.74], [-4.2, 8.92, 6.94], [-6.3, 8.93, 8.86], [-6.32, 5.96, 8.71], [4.19, 5.95, 10.95], [0.0, 2.97, 11.01], [2.1, 2.98, 13.09], [-6.31, 5.95, 13.09], [0.0, 0.0, 15.19], [0.0, 2.98, 15.19], [2.1, 2.98, 17.3], [2.1, 5.95, 17.3], [-8.37, 5.94, 19.4], [0.15, 2.98, 19.47], [-6.22, 8.89, 21.69], [-6.32, 6.02, 21.65], [-0.12, 0.38, 23.74], [-1.13, 3.15, 24.21], [-0.0, 5.95, 6.74], [0.01, 2.97, 6.94], [-2.09, 2.98, 8.86], [2.1, 5.96, 8.71], [-0.01, 5.95, 10.95], [-4.2, 2.97, 11.01], [-2.1, 2.98, 13.09], [2.1, 5.95, 13.09], [0.0, 5.95, 15.19], [0.0, 8.93, 15.19], [-2.1, 2.98, 17.3], [-2.1, 5.95, 17.3], [-0.01, 5.98, 19.37], [-0.04, 8.93, 19.38], [-2.08, 2.94, 21.34], [2.21, 5.87, 21.47], [0.01, 6.0, 23.3], [-0.03, 8.71, 23.0], [-4.13, 4.96, 44.38], [-1.42, 7.8, 44.43], [-4.66, 3.28, 43.65], [-2.82, 6.42, 43.74], [-7.23, 5.61, 43.26], [-3.97, 8.02, 43.12], [-1.32, 9.51, 42.02], [-2.2, 5.55, 41.92], [-6.57, 5.31, 41.32], [-4.52, 8.3, 41.42], [-4.16, 10.14, 41.11], [-4.77, 6.27, 41.08], [-2.95, 7.69, 40.28], [-3.51, 3.79, 40.2], [-3.24, 5.64, 39.94], [-1.1, 8.54, 39.96], [-5.58, 8.46, 39.47], [-6.21, 4.44, 39.31], [-3.93, 5.96, 38.24], [-0.39, 7.92, 38.08], [-4.83, 7.81, 37.59], [-2.72, 10.74, 37.62], [-6.61, 6.63, 37.35], [-2.99, 8.7, 37.31], [-5.4, 4.16, 36.46], [-1.78, 6.22, 36.42], [-1.46, 8.07, 36.15], [-3.56, 5.04, 36.17], [-3.79, 10.89, 35.68], [-4.45, 6.9, 35.52], [-2.15, 8.38, 34.45], [-2.82, 4.39, 34.28], [-3.05, 10.24, 33.8], [-5.15, 7.22, 33.82], [-4.83, 9.06, 33.55], [-5.42, 5.18, 33.51], [-3.62, 6.58, 32.66], [0.0, 8.65, 32.62], [-3.89, 4.54, 32.35], [-1.78, 7.47, 32.37], [-6.22, 7.37, 31.89], [-2.68, 9.33, 31.73], [-4.59, 4.85, 30.66], [-1.05, 6.8, 30.51], [-5.48, 6.69, 30.03], [-3.34, 9.66, 30.01], [-7.34, 5.57, 29.78], [-3.65, 7.62, 29.72], [-1.83, 9.05, 28.9], [-2.43, 5.18, 28.82], [-2.18, 7.02, 28.49], [-4.16, 3.92, 28.54], [-4.38, 9.73, 28.04], [-5.16, 5.74, 28.07], [-2.79, 7.39, 26.82], [-3.43, 3.75, 26.57], [-3.95, 8.97, 26.07], [-6.2, 6.01, 26.53], [-5.33, 7.32, 25.56], [-2.3, 10.36, 25.65], [0.07, 1.99, 44.38], [2.79, 4.83, 44.43], [-0.45, 0.3, 43.65], [1.39, 3.45, 43.74], [-3.02, 2.64, 43.26], [0.24, 5.05, 43.12], [2.88, 6.53, 42.02], [-6.4, 8.53, 41.92], [-2.36, 2.33, 41.32], [-0.32, 5.33, 41.42], [0.04, 7.16, 41.11], [-0.56, 3.3, 41.08], [1.25, 4.71, 40.28], [-7.72, 6.76, 40.2], [0.97, 2.67, 39.94], [3.1, 5.57, 39.96], [-1.37, 5.48, 39.47], [-2.0, 1.46, 39.31], [0.27, 2.98, 38.24], [-4.6, 10.89, 38.08], [-0.62, 4.84, 37.59], [1.49, 7.77, 37.62], [-2.4, 3.66, 37.35], [1.22, 5.73, 37.31], [-1.19, 1.18, 36.46], [-5.98, 9.2, 36.42], [2.75, 5.09, 36.15], [0.65, 2.07, 36.17], [0.42, 7.92, 35.68], [-0.25, 3.92, 35.52], [2.05, 5.41, 34.45], [-7.03, 7.37, 34.28], [1.16, 7.26, 33.8], [-0.94, 4.24, 33.82], [-0.62, 6.09, 33.55], [-1.21, 2.2, 33.51], [0.59, 3.61, 32.66], [-4.21, 11.63, 32.62], [0.32, 1.57, 32.35], [2.43, 4.5, 32.37], [-2.01, 4.39, 31.89], [1.53, 6.35, 31.73], [-0.4, 1.94, 30.66], [-5.25, 9.83, 30.46], [-1.29, 3.81, 29.99], [0.79, 6.69, 30.05], [-3.04, 2.59, 29.79], [0.57, 4.64, 29.65], [2.24, 6.09, 28.73], [-6.62, 8.05, 28.8], [2.15, 3.93, 28.57], [-0.12, 1.08, 28.67], [-0.26, 7.0, 28.14], [-0.98, 2.88, 27.9], [1.73, 4.19, 26.79], [-7.93, 6.56, 26.75], [0.76, 6.04, 26.63], [-1.71, 3.24, 26.19], [-0.89, 4.97, 25.97], [1.99, 7.34, 25.7]], "largest_force_eV_per_A": 0.041}, "notes_on_the_results": {"warnings": ["The joined cell has rearranged, moving an atom of F in CsF by 1.3 Å, and another search could end elsewhere."]}, "run_times": ["structure search with the learned potential PET-MAD and D3 (174 atoms): 440 s on 16 vCPUs (AMD EPYC).", "r²SCAN+rVV10 potentials and edges of a bulk crystal in our DFT code, 2 runs (2 to 12 atoms): 6 to 7 s each on 16 vCPUs (AMD EPYC).", "HSE06 band edges of a bulk crystal in our DFT code, 2 runs (2 to 12 atoms): 6 to 10 s each on 16 vCPUs (AMD EPYC).", "r²SCAN+rVV10 relaxation of a slab in our DFT code, 3 runs (54 to 174 atoms): 81 to 594 s each on 16 vCPUs (Intel Xeon).", "r²SCAN+rVV10 single point of a slab in our DFT code, 3 runs (54 to 174 atoms): 55 to 223 s each on 16 vCPUs (Intel Xeon)."]}